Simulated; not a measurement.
{"formula": "CsPd2F6", "space_group": "Fd-3m", "property": "band gap", "method": {"name": "HSE06, without phonons or spin–orbit coupling", "program": "dft", "known_error": "In our tests HSE06 and r²SCAN disagreed on which magnets are half-metals, as on Co₂MnSi and Co₂FeSi, and we have no test of one spin's gap against measurement."}, "notes": ["HSE06 exaggerates a metal's splitting of the spins, and can make a half-metal of one that really has no such gap, or no moments.", "The calculation keeps the crystal's symmetry, so it could miss a gap that needs orbitals or charges to order, or atoms to pair.", "Spin–orbit coupling, which is left out, can open a gap in a partly filled 4d or 5d shell.", "The remaining notes are on the crystal's structure and ground state.", "Without a U, r²SCAN can turn an insulating oxide or halide with moments into a metal.", "r²SCAN can give a metal moments that are too large, or that the real one lacks, and can choose the wrong order."], "structure": {"origin_choice": 2, "cell": {"a": 10.783}, "sites": [["Cs", "8a", 0.125, 0.125, 0.125], ["Pd", "16d", 0.5, 0.5, 0.5], ["F", "48f", 0.4234, 0.125, 0.125]], "relaxed_in": "r²SCAN", "starting_structure": "a guess, made by putting other elements into another crystal's structure, and relaxing or resizing it with learned potentials"}, "values": {"band_gap_eV": 0.0, "gap_of_one_spin_eV": 3.58}, "ground_state": {"method": "r²SCAN", "program": "dft", "energy_above_hull_meV_per_atom": 30, "band_gap_eV": 0.0, "magnetic_order": "ferromagnetic"}, "notes_on_the_results": {"notes": ["It is a half-metal in HSE06: the minority spin has a gap of 3.58 eV, with the Fermi level about 1.9 eV above the gap's lower edge.", "In r²SCAN it is a half-metal too.", "The remaining notes are on the crystal's structure and ground state.", "The crystal's relaxation began in space group Imma with 18 atoms in the primitive cell, and ended within 0.03 Å of the higher symmetry of space group Fd-3m."]}, "run_times": {"this_property": ["HSE06 single point with band energies (18 atoms, 48 k-points, bands at 6 k-points, spin-polarised): 1.7 min on 16 vCPUs (Intel Xeon).", "HSE06 single point with band energies (18 atoms, 48 k-points, bands at 6 k-points, spin-polarised): 1.9 min on 32 vCPUs (Intel Xeon).", "PBEsol+U single point, 4 runs (18 atoms, 2×2×2 k-mesh, spin-polarised): 11 to 63 s each on 4 vCPUs (Intel Xeon), summing to 1.8 min.", "PBEsol+U search for the lowest filling of the orbitals (18 atoms, 2×2×2 k-mesh, spin-polarised, light settings): 18 min on 4 vCPUs (Intel Xeon).", "PBEsol+U single point, 2 runs (18 atoms, 2×2×2 k-mesh, spin-polarised): 44 s to 3.3 min each on 4 vCPUs (Intel Xeon).", "Together these used 3.0 vCPU-hours."]}}